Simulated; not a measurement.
{"material": "Fm-3m Pb(110) on I23 Bi₁₂GeO₂₀(110)", "family": "metals on semiconductors and insulators", "design": {"substrate": "Bi12GeO20", "film": "Pb", "fit": 1}, "method": "One abrupt interface between two stoichiometric slabs in vacuum, at 0 K, with the film strained to the substrate. Indices are on the axes of each space group's standard setting. Each crystal was relaxed beforehand in r²SCAN+rVV10 in VASP. The learned potential PET-MAD ranked its faces and endings, and with D3 chose the arrangement, and but for magnetic metals and some other magnets set the film's thinning and inner displacements and each slab's far face, which DFT holds as they are. r²SCAN+rVV10 in our DFT code (PAW, 480 eV, dipole correction) relaxed up to 6 Å on each side of the interface, and the same atoms of each slab alone, for up to three pairs of endings. The values are those of the pair with the highest work of separation less the cost of its two cuts, which is the potential's less what the bare slabs gain in DFT. Band edges are those of the unstrained bulk crystals in HSE06, plus any spin–orbit shift, lined up by the atoms' potentials in each slab's middle, and followed to the interface along any field there. The spin–orbit shifts of Bi₁₂GeO₂₀ are HSE06's own, on that build. They're how far the whole zone's edges move, against the mean potential, when the coupling is turned on.", "check_against_measurements": {"summary": "The barriers were compared with published measurements on 249 pairs, whatever face was measured and with a pair's two barriers related by its measured gap, and were 0.45 eV off for electrons and 0.53 for holes (root mean square), with the largest misses on wide gaps. Their differences between two substrates under one metal beat predicting none, though for electrons only narrowly without the gaps of over 5 eV, but those between two metals on one substrate didn't: they were 0.44 eV off against 0.38, though 70% of those measured at 0.2 eV or more had the right sign. The works were compared with those of 62 pairs, mostly from liquid drops on ceramics or glass and then raised by 28% (the median by which the solid metals' calculated surface energies exceed their liquids' measured surface tensions), and were 0.76 J/m² too high on average, most of all on nitrides, SiC and diamond, and their differences were worse than predicting none (1.04 against 0.54 J/m²). The dipole is unchecked. Where two metals' barriers were calculated to differ by 0.65 eV or more, the measured difference was typically a third of that, so a ranking of metals is the calculation's, and may not hold in real contacts. The 25 electron barriers that were calculated at 0.6 eV or less, with 1.5 eV or more for holes, were 0.5 eV too low on average. About a fifth of the library was added after this comparison: most of its magnets, ordered alloys and semimetals, every crystal of over 24 atoms, and those with Pr, Nd or a noble gas. Eleven electron barriers with those metals, seven of them Cr's, were then 0.77 eV off, or 0.43 without Cr on BN, which was 2.2 eV too low. Three more were stopped unfinished.", "properties": {"electron barrier": {"bar": "missed, with an error in a change of substrate of 0.63 eV, against a bar of 0.40 and 1.31 for predicting no change", "least_change_taken_as_resolved": "0.65 eV"}, "hole barrier": {"bar": "missed, with an error in a change of substrate of 0.80 eV, against a bar of 0.40 and 1.71 for predicting no change", "least_change_taken_as_resolved": "0.8 eV"}}, "failed": {"a barrier's change between two metals on one substrate": "an error of 0.44 eV, against a bar of 0.40 and 0.38 for predicting no change", "work of separation": "an error in a change of 1.04 J/m², against a bar of 0.45 and 0.54 for predicting no change"}}, "known_limit": "Against measurements of liquid metals on crystals with a gap, this method's works of separation did worse than predicting no change. They are those of ideal, clean faces, and can be many times the measured ones, above all on diamond, SiC and nitrides.", "warnings": ["Only those faces of Bi₁₂GeO₂₀ that have small cells were tried, so it may have one of lower energy.", "Nothing tests how far the two crystals would react in time, or whether this interface could be grown. Other faces, endings or oxygen contents can give very different values."], "caution": "Some of these results are doubtful; see the notes after them.", "substrate": {"formula": "Bi12GeO20", "space_group": "I23", "lattice_lengths_A": [10.113, 10.113, 10.113], "face": "(110)", "cells_in_the_ending": 1, "outer_planes_before_relaxing": "Bi, O₄ at 0.9 Å, Bi₂ at 1.3 Å, O₂ at 1.8 Å (the cut goes through a plane of Bi₂, and leaves it partly filled, with Bi)", "on_the_relaxed_bare_face": "each element's outermost atom lies at a depth of 0.0 Å for Bi, 0.3 Å for O and 3.3 Å for Ge", "hse06_gap_eV": 3.22, "r2scan_rvv10_gap_without_spin_orbit_coupling_eV": 2.82, "spin_orbit_coupling_included": true, "bare_ionisation_energy_eV": 6.24, "bare_electron_affinity_eV": 3.02}, "film": {"formula": "Pb", "space_group": "Fm-3m", "lattice_lengths_A": [4.963, 4.963, 4.963], "face": "(110)", "cells_in_the_ending": 1, "outer_planes_before_relaxing": "Pb, Pb at 1.8 Å", "note": "The lattice lengths are the unstrained crystal's, and the bare levels the strained film's.", "bare_work_function_eV": 3.88}, "fit": "4 cells of Pb(110) on 1 of Bi₁₂GeO₂₀(110), with [1-11] along [1-1-1], in 72.3 Å² and 127 atoms; the film is strained by +1.9% and +1.9% in the plane and −2.2% along its normal", "values": {"electron_barrier_eV": 0.62, "hole_barrier_eV": 2.6, "work_of_separation_J_per_m2": 0.54, "shortest_distance_across_A": 2.26, "interface_dipole_eV": 0.24}, "standard_errors": {}, "definitions": {"electron_barrier_eV": "The substrate's conduction edge less the Fermi level.", "hole_barrier_eV": "The Fermi level less the substrate's valence edge.", "work_of_separation_J_per_m2": "The energy to part the interface into two relaxed slabs, with the film still strained.", "shortest_distance_across_A": "The shortest distance between an atom of the substrate and one of the film.", "interface_dipole_eV": "How far joining raises the film's levels against the substrate's, from where a common vacuum level puts them."}, "search": ["the learned potential PET-MAD, with D3's dispersion, relaxed 32 placings, and has a work of separation of 0.57 J/m² for this one", "Bi₁₂GeO₂₀ ends, before relaxing and in one cell of its face, in Bi, O₄ at 0.9 Å, Bi₂ at 1.3 Å, O₂ at 1.8 Å (the cut goes through a plane of Bi₂, and leaves it partly filled, with Bi)"], "other_endings": [], "bonding": "shortest distance across 2.26 Å (Pb–O, the film's atom first); contacts within 1.17 times their covalent radii and 0.7 Å of both atoms' shortest: Pb–O 4.1 per nm² at 2.26–2.42 Å, Pb–Bi 2.8 per nm² at 3.20–3.40 Å", "structure": {"cell_A": [[8.758, 0.0, 0.0], [-2.919, 8.257, 0.0], [0.0, 0.0, 46.08]], "symbols": "Bi O O O O Bi Bi O O O Bi Bi Bi O Ge O O O O O Bi Bi Bi O O O Bi Bi O O O O Bi Bi O O O O Bi Bi O O O Bi Bi Bi O Ge O O O O O Bi Bi Bi O O O Bi Bi O O O O Bi Bi O O O O Bi Bi O O O Bi Bi Bi O Ge O O O O O Bi Bi Bi O O O Bi Bi O O O O Bi Pb Pb Pb Pb Pb Pb Pb Pb Pb Pb Pb Pb Pb Pb Pb Pb Pb Pb Pb Pb Pb Pb Pb Pb Pb Pb Pb Pb", "substrate_atoms": 99, "positions_from_the_learned_potential_A": [[3.99, 3.89, 6.58], [4.58, 6.09, 6.88], [2.21, 4.74, 7.18], [-1.0, 3.81, 7.27], [2.11, 8.01, 7.41], [6.62, 5.68, 7.72], [2.96, 0.21, 7.77], [3.49, 2.21, 7.93], [5.25, 4.15, 8.36], [0.71, 0.89, 8.53], [2.96, 6.45, 8.4], [0.62, 3.51, 8.52], [6.08, 2.1, 8.88], [0.5, 5.67, 9.04], [0.04, 0.05, 9.9], [7.04, 0.07, 9.94], [6.38, 6.57, 9.8], [3.36, 0.03, 9.87], [7.62, 3.2, 9.97], [5.09, 2.38, 10.75], [0.08, 6.32, 10.97], [2.97, 1.86, 11.05], [4.88, 4.93, 11.29], [0.63, 0.74, 11.41], [2.17, 6.31, 11.57], [0.75, 4.04, 11.8], [-0.93, 2.83, 12.1], [3.04, 8.07, 12.31], [6.61, 4.65, 12.46], [3.51, 0.58, 12.63], [3.69, 3.74, 12.68], [4.7, 6.64, 12.72], [-2.16, 7.54, 13.46], [1.99, 4.6, 13.53], [1.78, 2.51, 14.27], [8.13, 0.59, 14.31], [2.29, 7.63, 14.36], [-0.74, 3.65, 14.54], [3.67, 1.43, 14.68], [5.9, 4.19, 14.89], [6.43, 6.19, 15.22], [2.29, 0.03, 15.39], [3.51, 4.96, 15.62], [0.12, 2.15, 15.71], [3.67, 7.55, 15.93], [0.12, 6.29, 16.04], [6.43, 1.49, 16.22], [2.92, 4.13, 17.07], [1.15, 4.13, 17.07], [3.51, 2.46, 17.07], [6.35, 4.13, 17.07], [1.78, 7.36, 17.07], [-0.74, 6.56, 17.92], [5.9, 2.21, 18.1], [5.89, 5.98, 18.22], [1.99, 0.83, 18.43], [3.51, 4.96, 18.52], [-0.74, 2.17, 18.75], [3.69, 8.13, 18.92], [1.99, 6.96, 19.25], [0.12, 3.94, 19.46], [3.69, 0.52, 19.61], [6.43, 4.71, 19.78], [-2.15, 7.86, 19.83], [1.78, 2.51, 19.87], [3.67, 3.41, 20.61], [7.83, 0.47, 20.68], [4.7, 6.64, 21.42], [2.29, 4.72, 21.46], [-0.63, 3.5, 21.51], [2.18, 7.78, 21.69], [6.59, 5.55, 21.83], [2.98, 0.06, 22.04], [3.56, 2.05, 22.37], [5.23, 4.16, 22.58], [0.52, 0.84, 22.78], [3.01, 6.25, 22.84], [0.75, 3.43, 23.09], [5.94, 2.17, 23.17], [0.57, 5.63, 23.41], [0.06, 0.06, 24.29], [4.12, 8.21, 24.41], [-2.23, 6.67, 24.28], [0.5, 8.26, 24.22], [-1.14, 3.23, 24.24], [5.2, 2.35, 25.1], [-0.03, 6.43, 25.27], [3.09, 1.84, 25.49], [5.02, 4.98, 25.58], [0.63, 1.03, 25.63], [2.21, 6.32, 25.91], [0.79, 4.03, 26.09], [-0.87, 2.77, 26.35], [3.21, 8.07, 26.52], [6.69, 4.61, 26.79], [3.74, 0.51, 26.96], [3.69, 3.78, 26.93], [4.77, 6.58, 27.03], [2.05, 4.82, 27.68], [0.04, 3.22, 39.5], [0.03, 6.32, 38.08], [0.04, 3.23, 36.26], [0.04, 6.32, 34.56], [0.06, 3.21, 32.82], [-0.0, 6.27, 30.91], [0.16, 2.97, 29.66], [2.96, 1.16, 39.5], [2.95, 4.26, 38.08], [2.96, 1.16, 36.26], [2.96, 4.26, 34.56], [3.02, 1.11, 32.79], [3.05, 4.18, 31.08], [3.12, 0.98, 29.16], [5.88, 5.29, 39.5], [0.03, 0.13, 38.08], [5.88, 5.29, 36.26], [0.04, 0.13, 34.56], [5.92, 5.24, 32.77], [0.15, 0.05, 31.07], [5.89, 5.52, 28.87], [2.96, 7.35, 39.5], [5.87, 2.19, 38.08], [2.96, 7.35, 36.26], [5.87, 2.19, 34.56], [2.94, 7.37, 32.89], [5.86, 2.29, 30.86], [2.98, 7.4, 29.78]], "relaxed_positions_A": [[3.99, 3.89, 6.58], [4.58, 6.09, 6.88], [2.21, 4.74, 7.18], [-1.0, 3.81, 7.27], [2.11, 8.01, 7.41], [6.62, 5.68, 7.72], [2.96, 0.21, 7.77], [3.49, 2.21, 7.93], [5.25, 4.15, 8.36], [0.71, 0.89, 8.53], [2.96, 6.45, 8.4], [0.62, 3.51, 8.52], [6.08, 2.1, 8.88], [0.5, 5.67, 9.04], [0.04, 0.05, 9.9], [7.04, 0.07, 9.94], [6.38, 6.57, 9.8], [3.36, 0.03, 9.87], [7.62, 3.2, 9.97], [5.09, 2.38, 10.75], [0.08, 6.32, 10.97], [2.97, 1.86, 11.05], [4.88, 4.93, 11.29], [0.63, 0.74, 11.41], [2.17, 6.31, 11.57], [0.75, 4.04, 11.8], [-0.93, 2.83, 12.1], [3.04, 8.07, 12.31], [6.61, 4.65, 12.46], [3.51, 0.58, 12.63], [3.69, 3.74, 12.68], [4.7, 6.64, 12.72], [-2.16, 7.54, 13.46], [1.99, 4.6, 13.53], [1.78, 2.51, 14.27], [8.13, 0.59, 14.31], [2.29, 7.63, 14.36], [-0.74, 3.65, 14.54], [3.67, 1.43, 14.68], [5.9, 4.19, 14.89], [6.43, 6.19, 15.22], [2.29, 0.03, 15.39], [3.51, 4.96, 15.62], [0.12, 2.15, 15.71], [3.67, 7.55, 15.93], [0.12, 6.29, 16.04], [6.43, 1.49, 16.22], [2.92, 4.13, 17.07], [1.15, 4.13, 17.07], [3.51, 2.46, 17.07], [6.35, 4.13, 17.07], [1.78, 7.36, 17.07], [-0.74, 6.56, 17.92], [5.9, 2.21, 18.1], [5.89, 5.98, 18.22], [1.99, 0.83, 18.43], [3.51, 4.96, 18.52], [-0.74, 2.17, 18.75], [3.69, 8.13, 18.92], [1.99, 6.96, 19.25], [0.12, 3.94, 19.46], [3.69, 0.52, 19.61], [6.43, 4.71, 19.78], [-2.15, 7.86, 19.83], [1.78, 2.51, 19.87], [3.67, 3.41, 20.61], [7.83, 0.47, 20.68], [4.7, 6.64, 21.42], [2.29, 4.72, 21.46], [-0.63, 3.5, 21.51], [2.18, 7.78, 21.69], [6.59, 5.55, 21.83], [2.98, 0.06, 22.04], [3.55, 2.05, 22.35], [5.23, 4.14, 22.55], [0.51, 0.83, 22.74], [3.0, 6.25, 22.85], [0.75, 3.46, 23.09], [5.95, 2.16, 23.17], [0.56, 5.65, 23.37], [0.07, 0.06, 24.26], [4.12, 8.26, 24.41], [-2.27, 6.65, 24.23], [0.47, 8.28, 24.19], [-1.15, 3.25, 24.22], [5.21, 2.31, 25.1], [0.03, 6.43, 25.29], [3.06, 1.86, 25.43], [5.0, 4.96, 25.55], [0.66, 1.06, 25.57], [2.23, 6.39, 25.68], [0.76, 4.09, 26.01], [-0.86, 2.81, 26.31], [3.22, 8.02, 26.47], [6.67, 4.62, 26.78], [3.59, 0.52, 26.93], [3.7, 3.76, 26.91], [4.75, 6.56, 26.97], [2.02, 4.71, 27.75], [1.17, 2.34, 39.46], [1.16, 5.45, 38.03], [1.17, 2.35, 36.21], [1.17, 5.45, 34.51], [0.97, 2.24, 32.74], [-0.35, 6.48, 30.87], [0.08, 3.25, 29.83], [4.09, 0.28, 39.46], [4.08, 3.38, 38.03], [4.09, 0.28, 36.21], [4.09, 3.38, 34.51], [4.17, 0.49, 32.63], [3.09, 4.12, 31.12], [2.96, 1.1, 29.02], [7.01, 4.41, 39.46], [1.16, -0.75, 38.03], [7.01, 4.41, 36.21], [1.17, -0.75, 34.51], [6.78, 4.3, 32.69], [-0.07, 0.12, 30.4], [5.77, 5.41, 28.84], [4.09, 6.47, 39.46], [7.0, 1.32, 38.03], [4.09, 6.48, 36.21], [7.01, 1.32, 34.51], [4.11, 6.7, 32.79], [5.7, 2.29, 30.3], [2.72, 7.23, 29.92]], "largest_force_eV_per_A": 0.045}, "notes_on_the_results": {"warnings": ["Bi₁₂GeO₂₀'s bare levels, and so the dipole, are those of its partly filled plane, and may be far from a real surface's. So may the line-up, where the crystals hardly bond.", "The joined cell has rearranged, moving an atom of Pb in Pb by 1.9 Å, and another search could end elsewhere.", "The comparison with measurements had no search of the whole zone, and took every spin–orbit shift from r²SCAN, so it doesn't test how the edges of Bi₁₂GeO₂₀ are found here."]}, "run_times": ["structure search with the learned potential PET-MAD and D3 (127 atoms): 380 s on 16 vCPUs (AMD EPYC).", "r²SCAN+rVV10 potentials and edges of a bulk crystal in our DFT code (33 atoms): 10 s on 16 vCPUs (AMD EPYC).", "HSE06 band edges of a bulk crystal in our DFT code (33 atoms): 19 s on 60 vCPUs (AMD EPYC).", "r²SCAN+rVV10 relaxation of a slab in our DFT code, 4 runs (28 to 127 atoms): 29 to 911 s each on 16 vCPUs (Intel Xeon).", "r²SCAN+rVV10 single point of a slab in our DFT code, 3 runs (28 to 127 atoms): 23 to 262 s each on 16 vCPUs (AMD EPYC, Intel Xeon).", "HSE06 band edges of Bi₁₂GeO₂₀, at listed points and over the zone, in our DFT code (33 atoms): 41 s on 16 vCPUs (AMD EPYC).", "HSE06 band edges of Bi₁₂GeO₂₀ over the zone, without and with spin–orbit coupling, each started from r²SCAN, in our DFT code (33 atoms): 782 s on 16 vCPUs (Intel Xeon)."]}